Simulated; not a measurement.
{"formula": "Y2NiSb", "space_group": "Pnma", "property": "magnetic ground state among collinear orders", "method": {"name": "r²SCAN", "program": "dft", "known_error": "On metals of V to Ni other than oxides and halides in our tests, it told rightly whether a magnet has a net moment or is an antiferromagnet in 82 of 96, made strong magnets' net moments 14% too large on average, and gave moments to 13 of 22 that have no magnetic order. Its competing phases and elements may have used any of our builds. Put on one zero, their energies agreed within 0.13 meV per atom in nine of ten, but about one magnetic run in fifty ended in another state."}, "notes": ["The moments are spins alone, and a site's is that within a sphere whose radius is about 0.4 of its atom's shortest bond.", "A label such as Y1 counts that element's sites, in the structure's order.", "The values with spin–orbit coupling rest on a further run, with no atom moved and the spins started along c. All the others leave it out."], "caution": "Some of these results are doubtful; see the notes after them.", "structure": {"cell": {"a": 7.861, "b": 4.292, "c": 11.473}, "sites": [["Y", "4c", 0.0363, 0.25, 0.1998], ["Y", "4c", 0.2845, 0.25, 0.9501], ["Ni", "4c", 0.4296, 0.25, 0.5238], ["Sb", "4c", 0.1653, 0.25, 0.6598]], "relaxed_in": "r²SCAN", "starting_structure": "a guess, made by putting other elements into another crystal's structure, and relaxing or resizing it with learned potentials"}, "values": {"magnetic_order": "ferromagnetic", "kind_of_order_is_decided_in_this_method": false, "net_moment_μB_per_formula_unit": 0.54, "magnetisation_T": 0.065, "site_moments_μB": {"Y1": 0.05, "Y2": 0.06, "Ni": 0.1}, "spin_polarisation_at_fermi_level_percent": -33, "with_spin_orbit": {"net_spin_moment_μB_per_formula_unit": 0.57}, "without_it_on_the_same_k_points": {"net_spin_moment_μB_per_formula_unit": 0.57}, "list_of_orders": [{"order": "parallel spins", "energy_meV_per_magnetic_atom": 0}, {"order": "no moments", "energy_meV_per_magnetic_atom": 3.9}]}, "ground_state": {"method": "r²SCAN", "program": "dft", "energy_above_hull_meV_per_atom": 6}, "notes_on_the_results": {"notes": ["By their coarse meshes of k-points, the list's energies can be several meV off.", "The polarisation is averaged over about 0.1 eV, and is negative since it favours the minority spin.", "The magnetic order is undecided, since a rougher run with opposed spins, which are slight within the atomic spheres, ended near or below parallel spins and wasn't followed up. The values are for the lowest of the other states. DFT often gives a metal weak moments that the real one lacks, so this one's may not be real.", "No state is clearly lower than this one, of those found from seven collinear starts. The list's distances and energies, per magnetic atom, are from rougher runs with fewer k-points, on the structure relaxed from parallel spins. With the two compared states relaxed and with the full k-points, the best other state lies 4.1 meV per magnetic atom higher. Most of the moment lies outside the spheres of the atoms that count as magnetic, so these energies aren't couplings between those atoms' spins. One rougher run, whose opposed spins are slight within the atomic spheres, ended 1.7 meV per magnetic atom below parallel spins, and isn't counted among the other states. So parallel spins may lead by less or not at all. The atoms that count as magnetic here are half of the Y and all of the Ni."]}}